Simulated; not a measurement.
{"series": "Pairs of B on a site of C with a defect on a site of C in diamond, at the charge -1", "what_changes": "the partner", "about": "These values are gathered from the members' own records, and the series may have further members that aren't given here. A pair of members is compared in the methods that have both. The methods disagree on it if two put it in opposite orders, each by more than any stated margin, and it's otherwise too close to tell if one is within that margin. Signs are counted likewise. A percentage is null where the mean size is within the margin. Agreement between methods doesn't show that they're right.", "quantities": [{"quantity": "the relaxation volume with the Fermi level tied to the valence band's edge, in Å³", "methods_and_checks": ["Plane-wave PAW DFT, from supercells' stresses, with each method on its own lattice. Against measurements, and as a share of their mean size, HSE06 missed the volumes of 12 dopants in Si, Ge, GaAs and diamond by 20% on average, the pressure shifts of 16 levels in Si, Ge, GaAs and InP by 19%, and the traceless dipoles of 6 defects in Si and diamond by 26%, with every clear sign right. Most of those levels' shifts are largely the band's own. No other host was checked, and so no oxide or nitride."], "members": [{"member": "Al on a site of C", "HSE06": 11.4, "DD-r²SCAN": 11.5, "r²SCAN": 11.6}, {"member": "B on a site of C", "HSE06": 3.9, "DD-r²SCAN": 3.9, "r²SCAN": 3.8}, {"member": "Be on a site of C", "HSE06": 5.8, "DD-r²SCAN": 5.9, "r²SCAN": 5.9}, {"member": "Ge on a site of C", "note": "In the search this pair lay above its separated parts at every Fermi level, so it isn't bound, and would last only while they can't move.", "HSE06": 12.5, "DD-r²SCAN": 12.5, "r²SCAN": 12.7}, {"member": "Mg on a site of C", "HSE06": 11.2, "DD-r²SCAN": 11.2, "r²SCAN": 11.4}, {"member": "N on a site of C", "HSE06": 3.1, "DD-r²SCAN": 3.2, "r²SCAN": 3.1}, {"member": "O on a site of C", "HSE06": 5.5, "DD-r²SCAN": 5.6, "r²SCAN": 5.6}, {"member": "S on a site of C", "HSE06": 10.1, "DD-r²SCAN": 10.2, "r²SCAN": 10.4}, {"member": "Si on a site of C", "note": "In the search this pair lay above its separated parts at every Fermi level, so it isn't bound, and would last only while they can't move.", "HSE06": 10.6, "DD-r²SCAN": 10.7, "r²SCAN": 10.8}, {"member": "Sn on a site of C", "note": "In the search this pair lay above its separated parts at every Fermi level, so it isn't bound, and would last only while they can't move.", "HSE06": 18.0, "DD-r²SCAN": 18.3, "r²SCAN": 18.6}, {"member": "a vacancy of C", "HSE06": 1.2, "DD-r²SCAN": 1.2, "r²SCAN": 1.2}], "agreement": {"margin": 0.7, "all methods": {"on_each_member's_sign": {"agree": 11, "disagree": 0}, "on_each_pair's_order": {"agree": 50, "disagree": 0, "too_close_to_tell": 5}}, "DD-r²SCAN against HSE06": {"on_each_member's_sign": {"agree": 11, "disagree": 0}, "on_each_pair's_order": {"agree": 50, "disagree": 0, "too_close_to_tell": 5}, "mean_difference": 0.0818, "mean_absolute_difference_as_percent_of_the_mean_size": 1.0, "mean_absolute_difference_in_changes_between_members_as_percent_of_their_mean_size": 1.5}, "r²SCAN against HSE06": {"on_each_member's_sign": {"agree": 11, "disagree": 0}, "on_each_pair's_order": {"agree": 50, "disagree": 0, "too_close_to_tell": 5}, "mean_difference": 0.164, "mean_absolute_difference_as_percent_of_the_mean_size": 2.1, "mean_absolute_difference_in_changes_between_members_as_percent_of_their_mean_size": 3.5}}}]}